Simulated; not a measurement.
{"formula": "Nb6Mo", "space_group": "C2/m", "property": "Bader charges", "method": {"name": "r²SCAN, with Bader's analysis of the density", "program": "our DFT code", "known_error": "In our tests on over 100 crystals, our DFT code's and VASP's mean charges of an element differed by 0.01 e in the median, and by about 0.3 e at most, in perchlorates, where our DFT code's match a calculation with all the electrons."}, "notes": ["Sites are numbered by element in the order of the structure's list, and are given only where an element's atoms differ by 0.05 e or more.", "A Bader charge is not an oxidation state: in a salt it's usually smaller, and in an alloy it also counts how the atoms share the space.", "Our own script averages the atoms' charges, and gives any maximum of the density on a bond between two like atoms of a non-metal or metalloid to those atoms.", "Electrons between the atoms, as in an electride, count as an atom's unless the density has a maximum there."], "structure": {"cell": {"a": 10.388, "b": 3.268, "c": 7.349, "beta": 98.36}, "sites": [["Nb", "4i", 0.1441, 0, 0.4315], ["Nb", "4i", 0.2927, 0, 0.8609], ["Nb", "4i", 0.4302, 0, 0.2796], ["Mo", "2a", 0, 0, 0]], "relaxed_in": "r²SCAN", "starting_structure": "a guess, made by putting other elements into another crystal's structure, and relaxing or resizing it with learned potentials"}, "values": {"mean_charges_e": {"Nb": 0.12, "Mo": -0.69}, "charges_of_unlike_sites_e": {"Nb1": 0.0, "Nb2": 0.18, "Nb3": 0.16}, "mean_basin_volumes_Å3": {"Nb": 17.4, "Mo": 19.1}}, "ground_state": {"method": "r²SCAN", "program": "our DFT code", "energy_above_hull_meV_per_atom": 5, "magnetic_order": "none"}, "run_times": {"this_property": ["Our DFT code, r²SCAN single point with Bader charges (7 atoms, 750 k-points): 9 s on 16 vCPUs (Intel Xeon)."]}}